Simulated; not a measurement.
{"formula": "BaBe2Ge2O7", "space_group": "Pmn2_1", "property": "Bader charges", "method": {"name": "r²SCAN, with Bader's analysis of the density", "program": "our DFT code", "known_error": "In our tests on over 100 crystals, our DFT code's and VASP's mean charges of an element differed by 0.01 e in the median, and by about 0.3 e at most, in perchlorates, where our DFT code's match a calculation with all the electrons."}, "notes": ["Sites are numbered by element in the order of the structure's list, and are given only where an element's atoms differ by 0.05 e or more.", "A Bader charge is not an oxidation state: in a salt it's usually smaller, and in an alloy it also counts how the atoms share the space.", "Our own script averages the atoms' charges, and gives any maximum of the density on a bond between two like atoms of a non-metal or metalloid to those atoms.", "The remaining notes are on the crystal's structure and ground state.", "The gap in r²SCAN is typically 20 to 30% too narrow, by our tests."], "structure": {"cell": {"a": 11.877, "b": 5.061, "c": 4.728}, "sites": [["Ba", "2a", 0, 0.1841, 0], ["Be", "4b", 0.2495, 0.1652, 0.486], ["Ge", "4b", 0.1324, 0.6669, 0.4733], ["O", "2a", 0, 0.7961, 0.5852], ["O", "4b", 0.1361, 0.3325, 0.5512], ["O", "4b", 0.1359, 0.7153, 0.1094], ["O", "4b", 0.2334, 0.8707, 0.6377]], "relaxed_in": "r²SCAN", "starting_structure": "a guess, made by putting other elements into another crystal's structure, and relaxing or resizing it with learned potentials"}, "values": {"mean_charges_e": {"Ba": 1.69, "Be": 1.76, "Ge": 2.46, "O": -1.45}, "charges_of_unlike_sites_e": {"O1": -1.33, "O2": -1.44, "O3": -1.45, "O4": -1.5}, "mean_basin_volumes_Å3": {"Ba": 24.1, "Be": 1.4, "Ge": 7.5, "O": 14.3}}, "ground_state": {"method": "r²SCAN", "program": "our DFT code", "energy_above_hull_meV_per_atom": 0, "magnetic_order": "none"}, "run_times": {"this_property": ["Our DFT code, r²SCAN single point with Bader charges (24 atoms, 128 k-points): 32 s on 4 vCPUs (AMD EPYC)."]}}